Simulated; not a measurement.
{"series": "Local modes of B_Ga–v_Ga in wurtzite GaN, by charge", "what_changes": "the charge", "about": "These values are gathered from the members' own records, and the series may have further members that aren't given here. A pair of members is compared in the methods that have both. The methods disagree on it if two put it in opposite orders, each by more than any stated margin, and it's otherwise too close to tell if one is within that margin. Signs are counted likewise. A percentage is null where the mean size is within the margin. Agreement between methods doesn't show that they're right.", "quantities": [{"quantity": "the harmonic wavenumber of the highest local vibrational mode of the defect's light atoms and their neighbours, in cm⁻¹", "methods_and_checks": ["Plane-wave PAW DFT in VASP, by finite displacements, in cells of 64 to 224 sites. Each method relaxes the defect itself, on one fixed lattice. A mode counts as local only outside the host's phonon bands, so a defect with none may still vibrate faster than one whose mode lies in a gap between them. Another method's value is for the mode that is highest in r²SCAN, though it may not be that method's own highest. It's r²SCAN's value times their ratio, which may be from a smaller cell or fewer k-points. A small v is a vacancy. For modes of heavier atoms, r²SCAN passed a check against 45 measured lines in semiconductors, with none in an oxide. It found no mode for one. Its harmonic values of the rest were 2.0% off on average and 9% at worst, and its changes between defects in one host were 8% off, with the right sign in 269 of the 270 that were over 3%. HSE06 was about 2% off, and PBEsol and RPBE 3 to 4% too low."], "members": [{"member": "-3", "note": "In r²SCAN it lies 27% above the host's phonon bands. The light atom with the largest share is B (47%), which is nearest to N at 1.51 Å and N at 1.70 Å.", "r²SCAN": 943.0, "HSE06": 953.0, "PBEsol": 930.0, "RPBE": 934.0}, {"member": "-2", "note": "In r²SCAN it lies 9% above the host's phonon bands. The light atom with the largest share is B (48%), which is nearest to N at 1.59 Å and N at 1.65 Å.", "r²SCAN": 806.0, "HSE06": 825.0}, {"member": "-1", "note": "In r²SCAN it lies 9% above the host's phonon bands. The light atom with the largest share is B (50%), which is nearest to N at 1.59 Å and N at 1.64 Å.", "r²SCAN": 805.0, "HSE06": 827.0, "PBEsol": 824.0, "RPBE": 820.0}, {"member": "0", "note": "In r²SCAN it lies 8% above the host's phonon bands. The light atom with the largest share is B (50%), which is nearest to N at 1.59 Å and N at 1.65 Å. Its spin is undecided.", "r²SCAN": 803.0, "HSE06": 823.0, "PBEsol": 816.0, "RPBE": 813.0}], "agreement": {"margin": 10.0, "all methods": {"on_each_member's_sign": {"agree": 4, "disagree": 0}, "on_each_pair's_order": {"agree": 3, "disagree": 0, "too_close_to_tell": 3}}, "HSE06 against r²SCAN": {"on_each_member's_sign": {"agree": 4, "disagree": 0}, "on_each_pair's_order": {"agree": 3, "disagree": 0, "too_close_to_tell": 3}, "mean_difference": 17.8, "mean_absolute_difference_as_percent_of_the_mean_size": 2.1, "mean_absolute_difference_in_changes_between_members_as_percent_of_their_mean_size": 8.8}, "PBEsol against r²SCAN": {"on_each_member's_sign": {"agree": 3, "disagree": 0}, "on_each_pair's_order": {"agree": 2, "disagree": 0, "too_close_to_tell": 1}, "mean_difference": 6.33, "mean_absolute_difference_as_percent_of_the_mean_size": 1.8, "mean_absolute_difference_in_changes_between_members_as_percent_of_their_mean_size": 22.9}, "RPBE against r²SCAN": {"on_each_member's_sign": {"agree": 3, "disagree": 0}, "on_each_pair's_order": {"agree": 2, "disagree": 0, "too_close_to_tell": 1}, "mean_difference": 5.33, "mean_absolute_difference_as_percent_of_the_mean_size": 1.3, "mean_absolute_difference_in_changes_between_members_as_percent_of_their_mean_size": 17.1}}}]}